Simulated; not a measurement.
{"series": "Substitutional V at the prismatic ⟨a⟩ edge dislocation in hcp elements", "what_changes": "the host", "about": "These values are gathered from the members' own records, and the series may have further members that aren't given here. A pair of members is compared in the methods that have both. The methods disagree on it if two put it in opposite orders, each by more than any stated margin, and it's otherwise too close to tell if one is within that margin. Signs are counted likewise. A percentage is null where the mean size is within the margin. Agreement between methods doesn't show that they're right.", "quantities": [{"quantity": "the binding energy at the best place found, in eV (positive for attraction)", "methods_and_checks": ["Plane-wave PAW DFT, on periodic arrays of dislocations 1 to 4 nm apart. PBEsol relaxed the structures, or RPBE those of Fe, Co and Ni, and the other methods are single points. This kind of calculation narrowly missed its check against measurements. r²SCAN gave 9 of 13 bindings within a factor of 1.5 (median error 18%), while H in Al, N in Fe, O in Ta and Ag in Al were 36 to 70% too weak. Differences between like cases had 13 of 16 signs right, but a median error of 53%, where 50% was allowed. That covers only the hosts Al, Fe, Ni, Cu, Ag, Ta and W."], "members": [{"member": "Ti"}, {"member": "Co", "note": "Its record lists doubts.", "RPBE": 0.3}, {"member": "Zr", "r²SCAN": 0.7}, {"member": "Ru"}]}]}